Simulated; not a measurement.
{"material": "amorphous Si₆₉Ta₂₁Al₁₀ oxynitride with 20% N", "family": "silicate, aluminate and oxynitride glasses", "design": {"Al": 10, "Mg": 0, "Sr": 0, "La": 0, "Y": 0, "Sc": 0, "Ta": 21, "Ti": 0, "nitrogen": 20}, "nominal_atomic_percent": {"Si": 24.06, "Ta": 7.32, "Al": 3.49, "O": 52.11, "N": 13.03}, "method": "One small cell of this glass, which a learned potential quenched from the melt. r²SCAN in the DFT code relaxed the atoms without spin, in a cell whose volume the potential had set, and HSE06 was run on the result. A gap lies between a cell's highest filled and lowest empty levels at Γ, so tail and defect states count. The formation energy is from the elements' crystals and O₂ and N₂ molecules, with no correction. The quench is many orders of magnitude faster than any real melt's, and the glass has no hydrogen or pores, so a deposited film may be denser or lighter. This composition may crystallise, unmix or lose nitrogen when it is really melted.", "check_against_measurements": "None of these values has been checked against measurements.", "atoms_in_the_cell": {"Al": 3, "N": 11, "O": 43, "Si": 20, "Ta": 6}, "shows_crystalline_order": false, "formation_energy_ev_per_atom": -2.457, "r2scan_gap_ev": 2.822, "hse06_gap_ev": 3.882, "relaxation": {"converged": true, "steps": 11, "energy_change_ev": -0.386, "largest_force_left_ev_per_angstrom": 0.024}, "structure_from_the_learned_potential": {"cubic_cell_side_angstrom": 10.617, "positions_angstrom": {"Al": [[3.955, 6.057, 6.663], [7.055, 5.906, 3.12], [5.72, 9.386, 9.39]], "N": [[10.093, 10.581, 5.997], [0.466, 2.394, 9.574], [5.763, 5.127, 4.064], [5.489, 3.117, 6.387], [8.241, 4.026, 0.073], [4.885, 2.268, 4.221], [8.685, 6.446, 3.838], [3.046, 2.145, 10.59], [9.362, 0.271, 2.985], [2.653, 7.471, 10.516], [7.021, 6.302, 1.282]], "O": [[8.744, 1.968, 5.272], [5.274, 8.454, 0.527], [3.12, 10.05, 0.849], [9.287, 2.866, 2.269], [5.195, 3.314, 9.056], [2.891, 6.585, 7.893], [1.936, 0.67, 7.976], [10.086, 4.766, 8.435], [3.441, 9.155, 8.369], [3.665, 4.799, 5.415], [0.432, 1.97, 4.212], [6.774, 0.601, 3.314], [7.607, 3.714, 7.95], [4.156, 0.6, 6.553], [1.336, 4.105, 0.854], [0.875, 1.614, 1.637], [8.784, 1.386, 8.77], [7.677, 9.013, 1.671], [4.84, 1.154, 1.683], [8.033, 8.921, 4.881], [10.169, 7.658, 5.751], [6.647, 3.027, 2.204], [7.353, 9.89, 9.511], [0.414, 2.456, 6.836], [5.882, 8.048, 8.248], [3.505, 7.864, 2.42], [9.499, 6.351, 0.532], [4.851, 0.249, 9.744], [5.97, 7.559, 3.091], [7.718, 1.436, 0.511], [2.185, 9.499, 6.096], [0.959, 8.389, 8.356], [9.509, 10.286, 0.254], [7.721, 6.89, 6.549], [7.586, 6.28, 9.204], [5.638, 5.534, 7.503], [6.556, 0.533, 5.86], [3.585, 5.319, 2.394], [3.493, 4.808, 10.189], [2.654, 3.215, 8.164], [10.191, 8.553, 2.134], [4.1, 7.305, 5.403], [1.086, 6.21, 2.352]], "Si": [[3.99, 0.76, 0.374], [1.379, 2.52, 0.38], [9.151, 9.768, 1.749], [10.3, 1.636, 5.641], [6.04, 3.843, 7.775], [4.96, 3.882, 4.916], [3.037, 10.325, 7.262], [5.755, 1.775, 2.836], [10.318, 1.674, 2.771], [6.515, 7.907, 1.55], [8.337, 0.427, 9.976], [8.041, 5.723, 0.048], [2.475, 7.833, 8.804], [1.358, 2.202, 8.148], [7.98, 2.845, 1.275], [3.624, 3.346, 9.485], [8.595, 7.441, 5.273], [3.546, 8.509, 0.943], [5.279, 1.521, 5.793], [6.783, 6.785, 7.887]], "Ta": [[9.229, 3.355, 9.032], [8.067, 0.212, 4.682], [9.963, 6.742, 2.303], [2.468, 5.63, 0.956], [4.363, 6.568, 3.72], [0.426, 9.079, 6.622]]}}, "structure_relaxed_by_dft": {"cubic_cell_side_angstrom": 10.617, "positions_angstrom": {"Al": [[3.951, 6.131, 6.638], [7.111, 5.92, 3.128], [5.765, 9.398, 9.37]], "N": [[10.074, 10.574, 6.055], [0.454, 2.439, 9.632], [5.816, 5.118, 4.05], [5.383, 3.144, 6.414], [8.327, 4.056, 0.07], [4.917, 2.292, 4.211], [8.71, 6.482, 3.819], [3.02, 2.103, 10.611], [9.355, 0.284, 3.032], [2.669, 7.451, 10.479], [7.294, 6.376, 1.3]], "O": [[8.732, 1.941, 5.294], [5.316, 8.418, 0.521], [3.178, 10.002, 0.894], [9.292, 2.862, 2.276], [5.137, 3.355, 9.104], [2.848, 6.625, 7.84], [1.886, 0.649, 7.973], [9.961, 4.706, 8.334], [3.432, 9.165, 8.35], [3.71, 4.917, 5.29], [0.423, 1.988, 4.271], [6.774, 0.616, 3.343], [7.514, 3.659, 7.995], [4.104, 0.633, 6.548], [1.328, 4.08, 0.976], [0.872, 1.592, 1.695], [8.86, 1.298, 8.672], [7.658, 9.083, 1.71], [4.884, 1.146, 1.667], [8.039, 8.916, 4.882], [10.17, 7.656, 5.777], [6.669, 3.03, 2.174], [7.397, 9.862, 9.52], [0.36, 2.46, 6.906], [5.89, 8.062, 8.216], [3.488, 7.677, 2.338], [9.669, 6.368, 0.344], [4.878, 0.241, 9.751], [5.96, 7.476, 3.035], [7.777, 1.482, 0.426], [2.178, 9.487, 6.087], [0.944, 8.452, 8.379], [9.531, 10.306, 0.264], [7.706, 6.888, 6.518], [7.588, 6.301, 9.177], [5.608, 5.557, 7.491], [6.536, 0.581, 5.89], [3.501, 5.152, 2.49], [3.393, 4.788, 10.263], [2.65, 3.184, 8.18], [10.189, 8.588, 2.117], [4.13, 7.345, 5.358], [0.976, 6.25, 2.367]], "Si": [[3.996, 0.734, 0.386], [1.358, 2.503, 0.438], [9.148, 9.823, 1.758], [10.29, 1.631, 5.693], [5.971, 3.85, 7.805], [4.986, 3.887, 4.907], [3.005, 10.333, 7.261], [5.783, 1.785, 2.818], [10.314, 1.683, 2.828], [6.567, 7.918, 1.546], [8.394, 0.422, 9.922], [8.184, 5.749, 10.584], [2.444, 7.858, 8.799], [1.331, 2.188, 8.206], [8.01, 2.85, 1.252], [3.573, 3.343, 9.529], [8.616, 7.434, 5.256], [3.57, 8.444, 0.911], [5.243, 1.541, 5.798], [6.781, 6.79, 7.86]], "Ta": [[9.182, 3.31, 9.013], [8.044, 0.218, 4.726], [9.874, 6.792, 2.186], [2.421, 5.618, 1.062], [4.346, 6.466, 3.738], [0.43, 9.079, 6.62]]}}, "run_times": ["a learned potential's quench at 7 K/ps in LAMMPS, 4 melts to a run, 4 runs (396 to 402 atoms): 3,632 to 4,669 s each on 4 vCPUs (AMD EPYC).", "a learned potential's quench of 6 small cells in LAMMPS (83 atoms): 229 s on 4 vCPUs (AMD EPYC).", "r²SCAN relaxation, 6 runs (78 to 83 atoms): 28 to 48 s each on 16 vCPUs (AMD EPYC).", "r²SCAN single point, 6 runs (78 to 83 atoms): 5 to 16 s each on 16 vCPUs (AMD EPYC, Intel Xeon).", "HSE06 single point, 6 runs (78 to 83 atoms): 12 to 32 s each on 16 vCPUs (AMD EPYC, Intel Xeon)."]}